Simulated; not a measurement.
{"material": "P-6m2 MoP(10-10) on P6₃mc CdSe(11-20)", "family": "metals on semiconductors and insulators", "design": {"substrate": "CdSe", "film": "MoP", "fit": 1}, "method": "One abrupt interface between two stoichiometric slabs in vacuum, at 0 K, with the film strained to the substrate. Indices are on the axes of each space group's standard setting. Each crystal was relaxed beforehand in r²SCAN+rVV10 in VASP. The learned potential PET-MAD ranked its faces and endings, and with D3 chose the arrangement, and but for magnetic metals and some other magnets set the film's thinning and inner displacements and each slab's far face, which DFT holds as they are. r²SCAN+rVV10 in our DFT code (PAW, 480 eV, dipole correction) relaxed up to 6 Å on each side of the interface, and the same atoms of each slab alone, for up to three pairs of endings. The values are those of the pair with the highest work of separation less the cost of its two cuts, which is the potential's less what the bare slabs gain in DFT. Band edges are those of the unstrained bulk crystals in HSE06, plus any spin–orbit shift from r²SCAN in VASP, lined up by the atoms' potentials in each slab's middle, and followed to the interface along any field there.", "check_against_measurements": {"summary": "The barriers were compared with published measurements on 249 pairs, whatever face was measured and with a pair's two barriers related by its measured gap, and were 0.45 eV off for electrons and 0.53 for holes (root mean square), with the largest misses on wide gaps. Their differences between two substrates under one metal beat predicting none, though for electrons only narrowly without the gaps of over 5 eV, but those between two metals on one substrate didn't: they were 0.44 eV off against 0.38, though 70% of those measured at 0.2 eV or more had the right sign. The works were compared with those of 62 pairs, mostly from liquid drops on ceramics or glass and then raised by 28% (the median by which the solid metals' calculated surface energies exceed their liquids' measured surface tensions), and were 0.76 J/m² too high on average, most of all on nitrides, SiC and diamond, and their differences were worse than predicting none (1.04 against 0.54 J/m²). The dipole is unchecked. Where two metals' barriers were calculated to differ by 0.65 eV or more, the measured difference was typically a third of that, so a ranking of metals is the calculation's, and may not hold in real contacts. The 25 electron barriers that were calculated at 0.6 eV or less, with 1.5 eV or more for holes, were 0.5 eV too low on average. About a fifth of the library was added after this comparison: most of its magnets, ordered alloys and semimetals, every crystal of over 24 atoms, and those with Pr, Nd or a noble gas. Eleven electron barriers with those metals, seven of them Cr's, were then 0.77 eV off, or 0.43 without Cr on BN, which was 2.2 eV too low. Three more were stopped unfinished.", "properties": {"electron barrier": {"bar": "missed, with an error in a change of substrate of 0.63 eV, against a bar of 0.40 and 1.31 for predicting no change", "least_change_taken_as_resolved": "0.65 eV"}, "hole barrier": {"bar": "missed, with an error in a change of substrate of 0.80 eV, against a bar of 0.40 and 1.71 for predicting no change", "least_change_taken_as_resolved": "0.8 eV"}}, "failed": {"a barrier's change between two metals on one substrate": "an error of 0.44 eV, against a bar of 0.40 and 0.38 for predicting no change", "work of separation": "an error in a change of 1.04 J/m², against a bar of 0.45 and 0.54 for predicting no change"}}, "known_limit": "Against measurements of liquid metals on crystals with a gap, this method's works of separation did worse than predicting no change. They are those of ideal, clean faces, and can be many times the measured ones, above all on diamond, SiC and nitrides.", "warnings": ["Nothing tests how far the two crystals would react in time, or whether this interface could be grown. Other faces, endings or oxygen contents can give very different values."], "caution": "Some of these results are doubtful; see the notes after them.", "substrate": {"formula": "CdSe", "space_group": "P6_3mc", "lattice_lengths_A": [4.328, 4.328, 7.049], "face": "(11-20)", "cells_in_the_ending": 1, "outer_planes_before_relaxing": "Cd₂Se₂, Cd₂Se₂ at 2.2 Å", "on_the_relaxed_bare_face": "each element's outermost atom lies at a depth of 0.0 Å for Se and 0.7 Å for Cd", "hse06_gap_eV": 1.46, "r2scan_rvv10_gap_without_spin_orbit_coupling_eV": 1.08, "spin_orbit_coupling_included": true, "bare_ionisation_energy_eV": 6.15, "bare_electron_affinity_eV": 4.69}, "film": {"formula": "MoP", "space_group": "P-6m2", "lattice_lengths_A": [3.229, 3.229, 3.18], "face": "(10-10)", "cells_in_the_ending": 1, "outer_planes_before_relaxing": "P, Mo at 0.9 Å, P at 2.8 Å", "on_the_relaxed_bare_face": "each element's outermost atom lies at a depth of 0.0 Å for P and 1.0 Å for Mo", "note": "The lattice lengths are the unstrained crystal's, and the bare levels the strained film's.", "bare_work_function_eV": 5.43}, "fit": "5 cells of MoP(10-10) on 1 of CdSe(11-20), with [1-21-6] along [0001], in 52.8 Å² and 94 atoms; the film is strained by +4.2% and −1.2% in the plane and −0.7% along its normal", "values": {"electron_barrier_eV": 0.0, "hole_barrier_eV": 1.45, "work_of_separation_J_per_m2": 0.5, "shortest_distance_across_A": 2.4, "interface_dipole_eV": 0.74}, "standard_errors": {"electron_barrier_eV": 0.2, "hole_barrier_eV": 0.2, "interface_dipole_eV": 0.2}, "definitions": {"electron_barrier_eV": "The substrate's conduction edge less the Fermi level.", "hole_barrier_eV": "The Fermi level less the substrate's valence edge.", "work_of_separation_J_per_m2": "The energy to part the interface into two relaxed slabs, with the film still strained.", "shortest_distance_across_A": "The shortest distance between an atom of the substrate and one of the film.", "interface_dipole_eV": "How far joining raises the film's levels against the substrate's, from where a common vacuum level puts them.", "standard_errors": "Rough allowances for tied endings, a field in a slab, charge in r²SCAN's bands or a semimetal's gap on the k-mesh. They aren't statistical, and leave out the method's own error."}, "search": ["the learned potential PET-MAD, with D3's dispersion, relaxed 32 placings, and has a work of separation of 0.97 J/m² for this one", "CdSe ends, before relaxing and in one cell of its face, in Cd₂Se₂, Cd₂Se₂ at 2.2 Å", "MoP ends, before relaxing and in one cell of its face, in P, Mo at 0.9 Å, P at 2.8 Å"], "other_endings": [], "bonding": "shortest distance across 2.40 Å (P–Se, the film's atom first); contacts within 1.17 times their covalent radii and 0.7 Å of both atoms' shortest: P–Se 3.8 per nm² at 2.40–2.42 Å, P–Cd 5.7 per nm² at 2.51–2.77 Å, Mo–Cd 1.9 per nm² at 3.01 Å", "structure": {"cell_A": [[7.049, 0.0, 0.0], [0.0, 7.497, 0.0], [0.0, 0.0, 50.4]], "symbols": "Cd Cd Se Se Cd Cd Se Se Cd Cd Se Se Cd Cd Se Se Cd Cd Se Se Cd Cd Se Se Cd Cd Se Se Cd Cd Se Se Cd Cd Se Se Cd Cd Se Se Cd Cd Se Se Mo P Mo P Mo P Mo P Mo P Mo P Mo P Mo P Mo P Mo P Mo P Mo P Mo P Mo P Mo P Mo P Mo P Mo P Mo P Mo P Mo P Mo P Mo P Mo P Mo P", "substrate_atoms": 44, "positions_from_the_learned_potential_A": [[6.67, 4.56, 8.07], [3.14, 2.93, 8.07], [4.26, 5.13, 7.37], [0.74, 2.36, 7.37], [7.03, 1.24, 9.61], [3.5, 6.25, 9.61], [4.35, 1.27, 9.71], [0.82, 6.22, 9.71], [7.02, 4.98, 11.89], [3.49, 2.51, 11.89], [4.36, 5.01, 11.82], [0.84, 2.48, 11.82], [7.05, 1.25, 14.01], [3.52, 6.25, 14.01], [4.39, 1.25, 14.01], [0.87, 6.25, 14.01], [7.05, 5.0, 16.17], [3.52, 2.5, 16.17], [4.39, 5.0, 16.17], [0.87, 2.5, 16.17], [7.05, 1.25, 18.34], [3.52, 6.25, 18.34], [4.39, 1.25, 18.34], [0.87, 6.25, 18.34], [7.05, 5.0, 20.5], [3.52, 2.5, 20.5], [4.39, 5.0, 20.5], [0.87, 2.5, 20.5], [7.05, 1.25, 22.67], [3.52, 6.25, 22.67], [4.39, 1.25, 22.67], [0.87, 6.25, 22.67], [6.99, 5.04, 24.81], [3.47, 2.51, 24.76], [4.36, 4.98, 24.87], [0.84, 2.57, 24.83], [6.98, 1.41, 27.03], [3.47, 6.09, 27.13], [4.42, 1.04, 26.76], [0.9, 6.46, 26.88], [0.21, 5.77, 29.25], [3.47, 2.17, 28.83], [4.78, 4.55, 28.83], [0.95, 3.03, 28.85], [6.96, 5.27, 43.03], [4.85, 4.52, 42.36], [6.25, 3.77, 40.46], [4.14, 3.02, 39.55], [6.96, 5.27, 37.68], [4.85, 4.52, 36.77], [6.25, 3.77, 34.91], [4.14, 3.02, 34.01], [5.56, 2.29, 32.19], [4.8, 4.55, 31.2], [1.32, 0.77, 43.03], [6.26, 0.02, 42.36], [0.61, 6.77, 40.46], [5.55, 6.02, 39.55], [1.32, 0.77, 37.68], [6.26, 0.02, 36.77], [0.62, 6.77, 34.92], [5.56, 6.02, 34.0], [6.96, 5.26, 32.19], [6.24, 0.02, 31.12], [2.73, 3.77, 43.03], [0.62, 3.02, 42.36], [2.02, 2.27, 40.46], [6.96, 1.52, 39.55], [2.73, 3.77, 37.68], [0.62, 3.02, 36.77], [2.02, 2.26, 34.92], [6.95, 1.52, 34.0], [1.31, 0.74, 32.22], [0.64, 2.96, 31.2], [4.14, 6.77, 43.03], [2.03, 6.02, 42.36], [3.43, 5.27, 40.46], [1.32, 4.52, 39.55], [4.14, 6.77, 37.68], [2.03, 6.02, 36.77], [3.44, 5.27, 34.92], [1.32, 4.53, 34.01], [2.73, 3.77, 32.24], [2.04, 6.01, 31.17], [5.55, 2.27, 43.03], [3.44, 1.52, 42.36], [4.84, 0.77, 40.46], [2.73, 0.02, 39.55], [5.55, 2.27, 37.68], [3.44, 1.52, 36.77], [4.84, 0.77, 34.92], [2.73, 0.01, 34.01], [4.15, 6.77, 32.2], [3.43, 1.51, 31.24]], "relaxed_positions_A": [[6.67, 4.56, 8.07], [3.14, 2.93, 8.07], [4.26, 5.13, 7.37], [0.74, 2.36, 7.37], [7.03, 1.24, 9.61], [3.5, 6.25, 9.61], [4.35, 1.27, 9.71], [0.82, 6.22, 9.71], [7.02, 4.98, 11.89], [3.49, 2.51, 11.89], [4.36, 5.01, 11.82], [0.84, 2.48, 11.82], [7.05, 1.25, 14.01], [3.52, 6.25, 14.01], [4.39, 1.25, 14.01], [0.87, 6.25, 14.01], [7.05, 5.0, 16.17], [3.52, 2.5, 16.17], [4.39, 5.0, 16.17], [0.87, 2.5, 16.17], [7.05, 1.25, 18.34], [3.52, 6.25, 18.34], [4.39, 1.25, 18.34], [0.87, 6.25, 18.34], [7.05, 5.0, 20.5], [3.52, 2.5, 20.5], [4.39, 5.0, 20.5], [0.87, 2.5, 20.5], [7.05, 1.25, 22.67], [3.52, 6.25, 22.67], [4.39, 1.25, 22.67], [0.87, 6.25, 22.67], [7.01, 5.06, 24.85], [3.48, 2.51, 24.77], [4.38, 4.98, 24.84], [0.85, 2.59, 24.78], [7.0, 1.44, 26.99], [3.5, 6.09, 27.09], [4.43, 1.04, 26.76], [0.92, 6.49, 26.88], [0.2, 5.75, 29.25], [3.46, 2.19, 28.82], [4.78, 4.57, 28.82], [0.95, 3.03, 28.81], [6.95, 5.25, 43.08], [4.84, 4.51, 42.41], [6.25, 3.76, 40.51], [4.13, 3.01, 39.6], [6.95, 5.26, 37.74], [4.84, 4.51, 36.82], [6.25, 3.76, 34.96], [4.15, 3.0, 34.07], [5.56, 2.29, 32.23], [4.77, 4.51, 31.22], [1.32, 0.76, 43.08], [6.25, 0.01, 42.41], [0.61, 6.75, 40.51], [5.54, 6.01, 39.6], [1.31, 0.76, 37.74], [6.25, 0.01, 36.82], [0.61, 6.76, 34.97], [5.54, 6.01, 34.04], [6.95, 5.23, 32.2], [6.25, 0.01, 31.15], [2.73, 3.76, 43.08], [0.61, 3.01, 42.41], [2.02, 2.26, 40.51], [6.95, 1.51, 39.6], [2.72, 3.76, 37.74], [0.61, 3.01, 36.82], [2.02, 2.25, 34.97], [6.95, 1.51, 34.05], [1.32, 0.75, 32.23], [0.67, 2.98, 31.21], [4.14, 6.75, 43.08], [2.02, 6.01, 42.41], [3.43, 5.25, 40.51], [1.31, 4.51, 39.6], [4.13, 6.76, 37.74], [2.02, 6.01, 36.82], [3.43, 5.26, 34.97], [1.3, 4.52, 34.07], [2.72, 3.76, 32.29], [2.01, 6.01, 31.22], [5.54, 2.26, 43.08], [3.43, 1.51, 42.41], [4.84, 0.76, 40.51], [2.72, 0.01, 39.6], [5.54, 2.26, 37.74], [3.43, 1.51, 36.82], [4.84, 0.76, 34.96], [2.73, 0.01, 34.06], [4.13, 6.77, 32.22], [3.45, 1.51, 31.23]], "largest_force_eV_per_A": 0.059}, "notes_on_the_results": {"warnings": ["The Fermi level has reached r²SCAN's own conduction band, whose carriers hold it back, so the barriers are less sure. The edges are read just behind the relaxed atoms."]}, "run_times": ["structure search with the learned potential PET-MAD and D3 (94 atoms): 89 s on 16 vCPUs (AMD EPYC).", "r²SCAN+rVV10 potentials and edges of a bulk crystal in our DFT code (4 atoms): 6 s on 16 vCPUs (AMD EPYC).", "HSE06 band edges of a bulk crystal in our DFT code (4 atoms): 26 s on 16 vCPUs (Intel Xeon).", "r²SCAN+rVV10 relaxation of a slab in our DFT code, 3 runs (44 to 94 atoms): 42 to 173 s each on 16 vCPUs (AMD EPYC, Intel Xeon).", "r²SCAN+rVV10 single point of a slab in our DFT code, 3 runs (44 to 94 atoms): 58 to 303 s each on 16 vCPUs (AMD EPYC, Intel Xeon)."]}